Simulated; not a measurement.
{"series": "Interstitials diffusing along the coincidence interface of tetragonal MoSi2(110) with N-terminated TiN(111)", "what_changes": "the moving element", "about": "These values are gathered from the members' own records, and the series may have further members that aren't given here. A pair of members is compared in the methods that have both. The methods disagree on it if two put it in opposite orders, each by more than any stated margin, and it's otherwise too close to tell if one is within that margin. Signs are counted likewise. A percentage is null where the mean size is within the margin. Agreement between methods doesn't show that they're right.", "quantities": [{"quantity": "migration barrier in the easiest direction, in eV", "methods_and_checks": ["r²SCAN forms and saddles in the DFT code, from a learned potential's search, with the other methods as single points on those structures, scaled to their own lattices. They're at 0 K, with one defect in a small periodic cell. Each migration barrier counts from the lowest state in its own cell, so an interface that binds the mover can have a higher one than the crystal and still carry more. A migration barrier leaves out the cost of forming the defect. Antisites weren't sought beside a guest, while one of the host's own defects stands for any small group that was found with that atom less or more. Guests weren't tried inside the liner or cap. This sort missed its lab check, of activation energies along wires' interfaces. Differences between liners or caps were off by 0.39 eV, or 128% of their measured size. Real liners and caps are often amorphous, and ours are crystals."], "members": [{"member": "H as an interstitial", "r²SCAN": 0.92, "PBEsol": 0.98, "RPBE": 0.92}, {"member": "B as an interstitial", "note": "For B as an interstitial, at the interface: its lowest form also has Si of the clean cell over 0.7 Å from any site, as when the guest pushes an atom aside or takes its place, or the other material flexes. The relaxed hops of its routes don't pass that form, so its barriers assume equilibrium between the forms, and leaving it may take more.", "r²SCAN": 2.46, "PBEsol": 2.59, "RPBE": 2.24}, {"member": "C as an interstitial", "note": "For C as an interstitial, at the interface: its lowest form also has Si of the clean cell over 0.7 Å from any site, as when the guest pushes an atom aside or takes its place, or the other material flexes. Its routes don't pass that form, so its barriers assume equilibrium between the forms, and leaving it may take more.", "r²SCAN": 2.12, "PBEsol": 1.97, "RPBE": 1.88}, {"member": "N as an interstitial", "r²SCAN": 1.54, "PBEsol": 1.39, "RPBE": 1.38}, {"member": "O as an interstitial", "r²SCAN": 1.41, "PBEsol": 1.45, "RPBE": 1.27}, {"member": "F as an interstitial", "r²SCAN": 2.53, "PBEsol": 2.35, "RPBE": 2.32}, {"member": "the Si interstitial", "r²SCAN": 0.81, "PBEsol": 0.83, "RPBE": 0.7}, {"member": "the Mo interstitial", "r²SCAN": 3.08, "PBEsol": 3.24, "RPBE": 2.86}], "agreement": {"margin": 0.05, "all methods": {"on_each_member's_sign": {"agree": 8, "disagree": 0}, "on_each_pair's_order": {"agree": 26, "disagree": 2}}, "PBEsol against r²SCAN": {"on_each_member's_sign": {"agree": 8, "disagree": 0}, "on_each_pair's_order": {"agree": 26, "disagree": 2}, "mean_difference": -0.00875, "mean_absolute_difference_as_percent_of_the_mean_size": 6.0, "mean_absolute_difference_in_changes_between_members_as_percent_of_their_mean_size": 16.0}, "RPBE against r²SCAN": {"on_each_member's_sign": {"agree": 8, "disagree": 0}, "on_each_pair's_order": {"agree": 28, "disagree": 0}, "mean_difference": -0.163, "mean_absolute_difference_as_percent_of_the_mean_size": 8.7, "mean_absolute_difference_in_changes_between_members_as_percent_of_their_mean_size": 9.1}}}, {"quantity": "segregation energy of the lowest state, in eV (negative where it's bound)", "methods_and_checks": ["r²SCAN forms and saddles in the DFT code, from a learned potential's search, with the other methods as single points on those structures, scaled to their own lattices. They're at 0 K, with one defect in a small periodic cell. Each migration barrier counts from the lowest state in its own cell, so an interface that binds the mover can have a higher one than the crystal and still carry more. A migration barrier leaves out the cost of forming the defect. Antisites weren't sought beside a guest, while one of the host's own defects stands for any small group that was found with that atom less or more. Guests weren't tried inside the liner or cap. This sort missed its lab check, of activation energies along wires' interfaces. Differences between liners or caps were off by 0.39 eV, or 128% of their measured size. Real liners and caps are often amorphous, and ours are crystals. The perfect crystal's energy, from which a segregation energy counts, is corrected to a cell of 432 sites, by a method's own change there, or else by that of r²SCAN (or RPBE, for RPBE+D4). In MoSi2 and WSi2 a defect's energy can converge slowly with the cell's size. So a weak binding's sign may differ at a lower coverage. "], "members": [{"member": "H as an interstitial", "r²SCAN": -1.34, "PBEsol": -1.32, "RPBE": -1.29}, {"member": "B as an interstitial", "note": "For B as an interstitial, at the interface: its lowest form also has Si of the clean cell over 0.7 Å from any site, as when the guest pushes an atom aside or takes its place, or the other material flexes. The relaxed hops of its routes don't pass that form, so its barriers assume equilibrium between the forms, and leaving it may take more.", "r²SCAN": -2.6, "PBEsol": -2.63, "RPBE": -2.48}, {"member": "C as an interstitial", "note": "For C as an interstitial, at the interface: its lowest form also has Si of the clean cell over 0.7 Å from any site, as when the guest pushes an atom aside or takes its place, or the other material flexes. Its routes don't pass that form, so its barriers assume equilibrium between the forms, and leaving it may take more.", "r²SCAN": -3.61, "PBEsol": -3.15, "RPBE": -3.2}, {"member": "N as an interstitial", "r²SCAN": -3.41, "PBEsol": -2.87, "RPBE": -2.91}, {"member": "O as an interstitial", "r²SCAN": -3.59, "PBEsol": -3.37, "RPBE": -3.26}, {"member": "F as an interstitial", "r²SCAN": -5.18, "PBEsol": -5.12, "RPBE": -4.98}, {"member": "the Si interstitial", "r²SCAN": -5.25, "PBEsol": -5.35, "RPBE": -4.94}, {"member": "the Mo interstitial", "r²SCAN": -7.95, "PBEsol": -8.29, "RPBE": -7.35}], "agreement": {"margin": 0.05, "all methods": {"on_each_member's_sign": {"agree": 8, "disagree": 0}, "on_each_pair's_order": {"agree": 26, "disagree": 0, "too_close_to_tell": 2}}, "PBEsol against r²SCAN": {"on_each_member's_sign": {"agree": 8, "disagree": 0}, "on_each_pair's_order": {"agree": 27, "disagree": 0, "too_close_to_tell": 1}, "mean_difference": 0.104, "mean_absolute_difference_as_percent_of_the_mean_size": 5.4, "mean_absolute_difference_in_changes_between_members_as_percent_of_their_mean_size": 15.0}, "RPBE against r²SCAN": {"on_each_member's_sign": {"agree": 8, "disagree": 0}, "on_each_pair's_order": {"agree": 26, "disagree": 0, "too_close_to_tell": 2}, "mean_difference": 0.315, "mean_absolute_difference_as_percent_of_the_mean_size": 7.7, "mean_absolute_difference_in_changes_between_members_as_percent_of_their_mean_size": 9.9}}}, {"quantity": "migration barrier in the easiest direction less the perfect crystal's, in eV", "methods_and_checks": ["r²SCAN forms and saddles in the DFT code, from a learned potential's search, with the other methods as single points on those structures, scaled to their own lattices. They're at 0 K, with one defect in a small periodic cell. Each migration barrier counts from the lowest state in its own cell, so an interface that binds the mover can have a higher one than the crystal and still carry more. A migration barrier leaves out the cost of forming the defect. Antisites weren't sought beside a guest, while one of the host's own defects stands for any small group that was found with that atom less or more. Guests weren't tried inside the liner or cap. This sort missed its lab check, of activation energies along wires' interfaces. Differences between liners or caps were off by 0.39 eV, or 128% of their measured size. Real liners and caps are often amorphous, and ours are crystals."], "members": [{"member": "H as an interstitial", "r²SCAN": 0.56, "PBEsol": 0.56, "RPBE": 0.56}, {"member": "B as an interstitial", "note": "For B as an interstitial, at the interface: its lowest form also has Si of the clean cell over 0.7 Å from any site, as when the guest pushes an atom aside or takes its place, or the other material flexes. The relaxed hops of its routes don't pass that form, so its barriers assume equilibrium between the forms, and leaving it may take more."}, {"member": "C as an interstitial", "note": "For C as an interstitial, at the interface: its lowest form also has Si of the clean cell over 0.7 Å from any site, as when the guest pushes an atom aside or takes its place, or the other material flexes. Its routes don't pass that form, so its barriers assume equilibrium between the forms, and leaving it may take more.", "r²SCAN": 1.6, "PBEsol": 1.57, "RPBE": 1.52}, {"member": "N as an interstitial", "r²SCAN": 0.58, "RPBE": 0.51}, {"member": "O as an interstitial", "r²SCAN": 0.55, "PBEsol": 0.58}, {"member": "F as an interstitial", "r²SCAN": 2.06, "PBEsol": 2.12, "RPBE": 2.02}, {"member": "the Si interstitial", "r²SCAN": 0.39, "PBEsol": 0.42, "RPBE": 0.32}, {"member": "the Mo interstitial", "r²SCAN": 1.69, "PBEsol": 2.0, "RPBE": 1.6}]}, {"quantity": "activation energy of that mover's dilute flux in the easiest direction less the perfect crystal's, in eV (with the segregation energy counted)", "methods_and_checks": ["r²SCAN forms and saddles in the DFT code, from a learned potential's search, with the other methods as single points on those structures, scaled to their own lattices. They're at 0 K, with one defect in a small periodic cell. Each migration barrier counts from the lowest state in its own cell, so an interface that binds the mover can have a higher one than the crystal and still carry more. A migration barrier leaves out the cost of forming the defect. Antisites weren't sought beside a guest, while one of the host's own defects stands for any small group that was found with that atom less or more. Guests weren't tried inside the liner or cap. This sort missed its lab check, of activation energies along wires' interfaces. Differences between liners or caps were off by 0.39 eV, or 128% of their measured size. Real liners and caps are often amorphous, and ours are crystals. The perfect crystal's energy, from which a segregation energy counts, is corrected to a cell of 432 sites, by a method's own change there, or else by that of r²SCAN (or RPBE, for RPBE+D4). In MoSi2 and WSi2 a defect's energy can converge slowly with the cell's size. So a weak binding's sign may differ at a lower coverage. "], "members": [{"member": "H as an interstitial", "r²SCAN": -0.79, "PBEsol": -0.76, "RPBE": -0.73}, {"member": "B as an interstitial", "note": "For B as an interstitial, at the interface: its lowest form also has Si of the clean cell over 0.7 Å from any site, as when the guest pushes an atom aside or takes its place, or the other material flexes. The relaxed hops of its routes don't pass that form, so its barriers assume equilibrium between the forms, and leaving it may take more.", "r²SCAN": -2.29, "PBEsol": -1.99, "RPBE": -2.04}, {"member": "C as an interstitial", "note": "For C as an interstitial, at the interface: its lowest form also has Si of the clean cell over 0.7 Å from any site, as when the guest pushes an atom aside or takes its place, or the other material flexes. Its routes don't pass that form, so its barriers assume equilibrium between the forms, and leaving it may take more.", "r²SCAN": -2.01, "PBEsol": -1.58, "RPBE": -1.68}, {"member": "N as an interstitial", "r²SCAN": -2.83, "PBEsol": -2.42, "RPBE": -2.4}, {"member": "O as an interstitial", "r²SCAN": -3.03, "PBEsol": -2.79, "RPBE": -2.81}, {"member": "F as an interstitial", "r²SCAN": -3.12, "PBEsol": -3.01, "RPBE": -2.95}, {"member": "the Si interstitial", "r²SCAN": -4.86, "PBEsol": -4.93, "RPBE": -4.62}, {"member": "the Mo interstitial", "r²SCAN": -6.26, "PBEsol": -6.29, "RPBE": -5.74}], "agreement": {"margin": 0.05, "all methods": {"on_each_member's_sign": {"agree": 8, "disagree": 0}, "on_each_pair's_order": {"agree": 28, "disagree": 0}}, "PBEsol against r²SCAN": {"on_each_member's_sign": {"agree": 8, "disagree": 0}, "on_each_pair's_order": {"agree": 28, "disagree": 0}, "mean_difference": 0.178, "mean_absolute_difference_as_percent_of_the_mean_size": 6.4, "mean_absolute_difference_in_changes_between_members_as_percent_of_their_mean_size": 12.0}, "RPBE against r²SCAN": {"on_each_member's_sign": {"agree": 8, "disagree": 0}, "on_each_pair's_order": {"agree": 28, "disagree": 0}, "mean_difference": 0.277, "mean_absolute_difference_as_percent_of_the_mean_size": 8.8, "mean_absolute_difference_in_changes_between_members_as_percent_of_their_mean_size": 8.8}}}]}